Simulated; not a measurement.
{"series": "The (111) films of CoSi2 (fluorite) with both faces ending in Si that, as cut, lies 0.77 Å above the next layer, of Co, with F on the upper face", "what_changes": "the thickness", "about": "These values are gathered from the members' own records, and the series may have further members that aren't given here. A pair of members is compared in the methods that have both. The methods disagree on it if two put it in opposite orders, each by more than any stated margin, and it's otherwise too close to tell if one is within that margin. Signs are counted likewise. A percentage is null where the mean size is within the margin. Agreement between methods doesn't show that they're right.", "quantities": [{"quantity": "the ballistic conductance per area along [10-1], in 1/(fΩ m²)", "methods_and_checks": ["Plane-wave DFT in VASP, for perfect, free-standing cuts through the crystal, relaxed in r²SCAN, and scaled to each other method's lattice. The cover has one atom in each repeat of the bare film, or 8.2 per nm². It's perfectly ordered, so it changes the bands but scatters nothing. Its atoms lie 3.8 Å apart, in rows that are 3.3 Å apart and run at 60° to [10-1] and 30° to [1-21]. Sizes are nominal. The ballistic conductance counts the open channels at 300 K, and isn't a resistivity. It hasn't been checked against measurements."], "members": [{"member": "0.61 nm, of Co2FSi4", "note": "In r²SCAN, PBEsol and RPBE the chemical potential is over 0.05 eV from the self-consistent run's Fermi level, so that run's k-points or smearing may be too coarse, and the work function may be as far off.", "r²SCAN": 0.569, "PBEsol": 0.578, "RPBE": 0.565}, {"member": "1.23 nm, of Co4FSi8", "r²SCAN": 0.718, "PBEsol": 0.726, "RPBE": 0.705}, {"member": "1.84 nm, of Co6FSi12", "note": "An atom moved by 0.9 Å from the bare film, so this has partly rebuilt itself, and may no longer have the named faces or the crystal's packing.", "r²SCAN": 0.726, "PBEsol": 0.722, "RPBE": 0.704}, {"member": "3.07 nm, of Co10FSi20", "r²SCAN": 0.703, "PBEsol": 0.7, "RPBE": 0.68}], "agreement": {"margin": 0.02, "all methods": {"on_each_member's_sign": {"agree": 4, "disagree": 0}, "on_each_pair's_order": {"agree": 4, "disagree": 0, "too_close_to_tell": 2}}, "PBEsol against r²SCAN": {"on_each_member's_sign": {"agree": 4, "disagree": 0}, "on_each_pair's_order": {"agree": 4, "disagree": 0, "too_close_to_tell": 2}, "mean_difference": 0.0025, "mean_absolute_difference_as_percent_of_the_mean_size": 0.9, "mean_absolute_difference_in_changes_between_members_as_percent_of_their_mean_size": 10.3}, "RPBE against r²SCAN": {"on_each_member's_sign": {"agree": 4, "disagree": 0}, "on_each_pair's_order": {"agree": 4, "disagree": 0, "too_close_to_tell": 2}, "mean_difference": -0.0155, "mean_absolute_difference_as_percent_of_the_mean_size": 2.3, "mean_absolute_difference_in_changes_between_members_as_percent_of_their_mean_size": 13.6}}}, {"quantity": "the ballistic conductance per area along [1-21], in 1/(fΩ m²)", "methods_and_checks": ["Plane-wave DFT in VASP, for perfect, free-standing cuts through the crystal, relaxed in r²SCAN, and scaled to each other method's lattice. The cover has one atom in each repeat of the bare film, or 8.2 per nm². It's perfectly ordered, so it changes the bands but scatters nothing. Its atoms lie 3.8 Å apart, in rows that are 3.3 Å apart and run at 60° to [10-1] and 30° to [1-21]. Sizes are nominal. The ballistic conductance counts the open channels at 300 K, and isn't a resistivity. It hasn't been checked against measurements."], "members": [{"member": "0.61 nm, of Co2FSi4", "note": "In r²SCAN, PBEsol and RPBE the chemical potential is over 0.05 eV from the self-consistent run's Fermi level, so that run's k-points or smearing may be too coarse, and the work function may be as far off.", "r²SCAN": 0.558, "PBEsol": 0.563, "RPBE": 0.552}, {"member": "1.23 nm, of Co4FSi8", "r²SCAN": 0.712, "PBEsol": 0.72, "RPBE": 0.701}, {"member": "1.84 nm, of Co6FSi12", "note": "An atom moved by 0.9 Å from the bare film, so this has partly rebuilt itself, and may no longer have the named faces or the crystal's packing.", "r²SCAN": 0.706, "PBEsol": 0.701, "RPBE": 0.686}, {"member": "3.07 nm, of Co10FSi20", "r²SCAN": 0.702, "PBEsol": 0.701, "RPBE": 0.681}], "agreement": {"margin": 0.02, "all methods": {"on_each_member's_sign": {"agree": 4, "disagree": 0}, "on_each_pair's_order": {"agree": 3, "disagree": 0, "too_close_to_tell": 3}}, "PBEsol against r²SCAN": {"on_each_member's_sign": {"agree": 4, "disagree": 0}, "on_each_pair's_order": {"agree": 3, "disagree": 0, "too_close_to_tell": 3}, "mean_difference": 0.00175, "mean_absolute_difference_as_percent_of_the_mean_size": 0.7, "mean_absolute_difference_in_changes_between_members_as_percent_of_their_mean_size": 9.7}, "RPBE against r²SCAN": {"on_each_member's_sign": {"agree": 4, "disagree": 0}, "on_each_pair's_order": {"agree": 3, "disagree": 0, "too_close_to_tell": 3}, "mean_difference": -0.0145, "mean_absolute_difference_as_percent_of_the_mean_size": 2.2, "mean_absolute_difference_in_changes_between_members_as_percent_of_their_mean_size": 11.6}}}, {"quantity": "the adsorption energy over half a molecule, in eV", "methods_and_checks": ["Plane-wave DFT in VASP, for perfect, free-standing cuts through the crystal, relaxed in r²SCAN, and scaled to each other method's lattice. The cover has one atom in each repeat of the bare film, or 8.2 per nm². It's perfectly ordered, so it changes the bands but scatters nothing. Its atoms lie 3.8 Å apart, in rows that are 3.3 Å apart and run at 60° to [10-1] and 30° to [1-21]. Sizes are nominal. The ballistic conductance counts the open channels at 300 K, and isn't a resistivity. It hasn't been checked against measurements."], "members": [{"member": "0.61 nm, of Co2FSi4", "note": "In r²SCAN, PBEsol and RPBE the chemical potential is over 0.05 eV from the self-consistent run's Fermi level, so that run's k-points or smearing may be too coarse, and the work function may be as far off.", "r²SCAN": -3.86, "PBEsol": -3.64, "RPBE": -3.49}, {"member": "1.23 nm, of Co4FSi8", "r²SCAN": -4.08, "PBEsol": -3.89, "RPBE": -3.73}, {"member": "1.84 nm, of Co6FSi12", "note": "An atom moved by 0.9 Å from the bare film, so this has partly rebuilt itself, and may no longer have the named faces or the crystal's packing.", "r²SCAN": -4.22, "PBEsol": -4.03, "RPBE": -3.84}, {"member": "3.07 nm, of Co10FSi20", "r²SCAN": -4.07, "PBEsol": -3.88, "RPBE": -3.71}], "agreement": {"margin": 0.03, "all methods": {"on_each_member's_sign": {"agree": 4, "disagree": 0}, "on_each_pair's_order": {"agree": 5, "disagree": 0, "too_close_to_tell": 1}}, "PBEsol against r²SCAN": {"on_each_member's_sign": {"agree": 4, "disagree": 0}, "on_each_pair's_order": {"agree": 5, "disagree": 0, "too_close_to_tell": 1}, "mean_difference": 0.197, "mean_absolute_difference_as_percent_of_the_mean_size": 4.9, "mean_absolute_difference_in_changes_between_members_as_percent_of_their_mean_size": 8.3}, "RPBE against r²SCAN": {"on_each_member's_sign": {"agree": 4, "disagree": 0}, "on_each_pair's_order": {"agree": 5, "disagree": 0, "too_close_to_tell": 1}, "mean_difference": 0.365, "mean_absolute_difference_as_percent_of_the_mean_size": 9.0, "mean_absolute_difference_in_changes_between_members_as_percent_of_their_mean_size": 9.2}}}]}